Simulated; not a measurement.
{"property": "nucleation of a metal on a surface: a small cluster, flat against heaped", "metal": "Ti", "atoms": 6, "substrate": "bare TaC(100)", "series": ["Ti clusters on bare TaC(100), by the number of atoms", "Clusters of 6 atoms on bare TaC(100), by the metal", "Clusters of 6 Ti atoms, by the substrate"], "slab": "The slab was cut from the bulk crystal, with 4 atomic layers. The lowest 2 are held at the bulk's places. Its cell has 104 atoms. ", "method": "Plane-wave PAW DFT, with a dipole correction, a 3×3 k-mesh and 0.15 eV of Gaussian smearing, from which the energies are extrapolated to none. r²SCAN+rVV10 (cutoff 450 eV) chose the structures. RPBE (420 eV) and PBEsol (420 eV) relaxed those again wherever they give a value, with no wider search. All are on r²SCAN+rVV10's lattice. In the DFT code each final energy had a search for lower electronic states with collinear spins, which doesn't try every magnetic order. There is no spin–orbit, zero-point or thermal term, and no vibrations were calculated. The free atom is in each method's lowest state, which needn't be the real atom's.", "search": "The learned potentials PET-MAD-S v1.6.0 and PET-OMat-S v1.0.0 (with D3) and a third one relaxed 530 random, grown and altered starts, and any that split or came within 4.3 Å of its periodic image was dropped. r²SCAN+rVV10 at 450 eV on a 2×2 k-mesh shifted off Γ began to relax 20 of their low structures, and went on with 4, of which 3 had the full settings. A potential also chose some of the relaxations' steps, but every structure here ends on DFT's own forces (at most 0.06 eV/Å, or 0.08 in the other relaxed methods).", "definitions": "A cluster is heaped if an atom sits on top of others, or stands over 1.2 Å above one and clearly further from the slab, so an upright one counts. Any other is called flat, and can be tilted, puckered or even three-dimensional. Either may be a saddle. One under which a bond of the slab has parted counts apart, as reacted. Reactions, alloying and defects weren't searched for. But for their difference, the energies are of the lower of flat and heaped, and a positive binding is a gain.", "known_errors": "This method missed our own marks against measurements. In r²SCAN+rVV10, dimers' binding on metals had a median error of 47% (0.09 eV; always guessing the measured median gives 34%), too strong in 6 of 14, with the right sign in 10 of 11 changes over 0.1 eV. Lone atoms' binding, nearly all on metals, had a median error of 26% (0.53 eV; always guessing the measured median gives 15%), too strong in 21 of 26, with the right sign in 48 of 62 changes over 0.1 eV. Whether the flat cluster of six is the lower gave the observed wetting in 50 of 59 pairs, and wrongly said 'wets' in 9 and 'does not wet' in 0, while guessing that metals alone are wetted gets 50. No nitride, silica or passivated face was among these. A search of twice the effort from another seed, on 25 random pairs of this sort, ended over 0.1 eV lower for 8 of 129 structures and as much higher for 1 (by at most 1.2 eV, or 11% of that one's binding against free atoms). It found 6 forms that the first hadn't, and missed 3. With a denser mesh (and a metal one layer thicker) or a wider sheet, the binding per atom of 12 clusters of four against free atoms moved by at most 0.09 eV (2%). Heaped less flat moved by at most 0.11 eV (10% of its mean size), but for one case whose new search missed the lowest heap, by 2.0 eV.", "energies_eV": {"heaped less flat, for the whole cluster (positive if flat is lower)": {"r²SCAN+rVV10": 1.19, "RPBE": 0.68, "PBEsol": 0.73}, "binding per atom, against lone adatoms": {"r²SCAN+rVV10": 1.0, "RPBE": 0.98, "PBEsol": 1.09}, "binding of the last atom, against a lone adatom": {"r²SCAN+rVV10": 1.56, "RPBE": 1.38, "PBEsol": 1.55}, "energy per atom over the bulk metal": {"r²SCAN+rVV10": 0.31, "RPBE": 0.48, "PBEsol": 0.41}, "binding per atom, against free atoms": {"r²SCAN+rVV10": 4.56, "RPBE": 4.33, "PBEsol": 5.41}, "binding against two clusters, of 4 and 2 atoms": {"r²SCAN+rVV10": 1.51, "RPBE": 1.2, "PBEsol": 1.29}, "binding against two clusters, of 3 and 3 atoms": {"r²SCAN+rVV10": 2.41, "RPBE": 2.1, "PBEsol": 2.27}}, "agreement_on_the_sign": {"heaped less flat, for the whole cluster (positive if flat is lower)": "all 3 methods agree", "binding per atom, against lone adatoms": "all 3 methods agree"}, "changes_of_form": ["The methods' values for the flat cluster are of unlike magnetic states, whose atoms' moments sum to 8.4 μB in r²SCAN+rVV10, 6.2 μB in RPBE and 0.1 μB in PBEsol."], "structures_in_r²SCAN+rVV10": {"surface_cell_ang": [[11.35, 0.0], [0.0, 11.35]], "flat": {"shape": "planar", "raised_atoms": 0, "distances_between_neighbours_ang": [2.74, 2.8, 2.8, 2.98, 2.98, 3.01, 3.01], "each_atom's_nearest_in_the_slab_ang": ["C 2.04", "C 2.01", "C 2.05", "C 2.02", "C 2.01", "C 2.02"], "heights_over_the_clean_slab's_highest_atom_but_H_ang": [1.96, 1.96, 1.96, 1.95, 1.96, 1.95], "largest_move_of_a_slab_atom_but_H_ang": 0.12, "bader_charge_e": 3.72, "atoms'_Hirshfeld_moments_muB": [1.4, 1.4, 1.5, 1.4, 1.4, 1.4], "moment_of_the_cell_muB": 9.7, "work_function_eV": 3.27, "binding_within_the_cluster_lifted_off_and_frozen_eV": 8.25, "binding_of_that_frozen_cluster_to_the_slab_eV": 19.14, "distance_to_its_periodic_image_ang": 4.9, "atoms_from_its_middle_ang": ["Ti -0.78 -1.13 0.00", "Ti -3.28 0.49 0.01", "Ti 0.78 1.13 0.00", "Ti -1.72 2.81 -0.01", "Ti 3.29 -0.48 0.00", "Ti 1.72 -2.80 -0.01"], "nearest_slab_atoms_ang": ["C 3.50 -0.43 -2.00", "C -3.50 0.43 -2.00", "C -1.74 3.06 -2.01", "C 1.74 -3.06 -2.01", "C -0.89 -1.32 -2.03", "C 0.88 1.32 -2.03", "Ta 1.32 -0.88 -2.08", "Ta -1.32 0.88 -2.08", "Ta 3.99 -2.67 -2.05", "Ta -3.99 2.67 -2.05", "Ta 0.48 3.55 -2.06", "Ta -0.48 -3.55 -2.06", "Ta 3.09 1.82 -2.06", "Ta -3.09 -1.82 -2.06", "Ta 5.68 0.00 -2.05", "Ta -2.20 5.26 -2.10", "Ta 2.20 -5.26 -2.10"]}, "heaped": {"shape": "three-dimensional", "raised_atoms": 1, "distances_between_neighbours_ang": [2.42, 2.48, 2.5, 2.52, 2.79, 3.13, 3.14, 3.18, 3.27], "each_atom's_nearest_in_the_slab_ang": ["C 2.00", "C 2.01", "C 2.02", "C 2.00", "Ta 2.99", "C 2.01"], "heights_over_the_clean_slab's_highest_atom_but_H_ang": [1.96, 1.94, 1.98, 1.95, 3.0, 1.97], "largest_move_of_a_slab_atom_but_H_ang": 0.19, "bader_charge_e": 3.04, "atoms'_Hirshfeld_moments_muB": [0.5, 0.5, 0.7, -0.9, 0.8, 1.4], "moment_of_the_cell_muB": 3.3, "work_function_eV": 3.41, "binding_within_the_cluster_lifted_off_and_frozen_eV": 9.68, "binding_of_that_frozen_cluster_to_the_slab_eV": 16.51, "distance_to_its_periodic_image_ang": 4.5, "atoms_from_its_middle_ang": ["Ti 2.98 0.26 -0.18", "Ti -1.48 -0.56 -0.19", "Ti 0.36 1.98 -0.15", "Ti 1.23 -2.39 -0.19", "Ti 0.77 -0.17 0.87", "Ti -3.87 0.88 -0.16"], "nearest_slab_atoms_ang": ["C 2.97 0.25 -2.17", "C 1.21 -2.38 -2.19", "C -1.41 -0.62 -2.20", "C -4.02 1.13 -2.15", "C 0.35 2.01 -2.17", "Ta -3.64 -1.13 -2.24", "Ta 0.78 -0.19 -2.12", "Ta -1.87 1.65 -2.22", "Ta 5.15 0.71 -2.23", "Ta 3.47 -1.99 -2.24", "Ta 1.67 -4.59 -2.28", "Ta 2.56 2.52 -2.24", "Ta -1.01 -2.89 -2.24", "Ta -0.11 4.24 -2.29", "Ta -4.47 3.37 -2.29"]}}, "lone_adatom": {"binding_against_the_free_atom_eV": {"r²SCAN+rVV10": 3.57, "RPBE": 3.35, "PBEsol": 4.33}, "in_r²SCAN+rVV10": {"each_atom's_nearest_in_the_slab_ang": ["C 1.93"], "heights_over_the_clean_slab's_highest_atom_but_H_ang": [1.89], "largest_move_of_a_slab_atom_but_H_ang": 0.14, "bader_charge_e": 0.72, "atoms'_Hirshfeld_moments_muB": [1.2], "moment_of_the_cell_muB": 1.4, "work_function_eV": 3.16}}, "free_atom's_unpaired_electrons": {"r²SCAN+rVV10": 4.0, "RPBE": 3.7, "PBEsol": 4.0}, "bulk_metal_cohesive_energy_eV": {"r²SCAN+rVV10": 4.87, "RPBE": 4.81, "PBEsol": 5.82}, "clean_slab_in_r²SCAN+rVV10": {"work_function_eV": 3.57}, "other_runs": "Those of the lone adatom, the clean slab and the other references are in this pair's record of two atoms, and each smaller cluster's in its own.", "run_times": ["relaxations with a learned potential, and not DFT, 5 runs (110 atoms): 1 to 24 s each on one shared H100.", "search for a cluster's structures on the learned potential PET-MAD-S v1.6.0 (110 atoms): 704 s on 8 vCPUs (AMD EPYC).", "search for a cluster's structures on the learned potential PET-OMat-S v1.0.0 (110 atoms): 447 s on 8 vCPUs (AMD EPYC).", "r²SCAN+rVV10 points of a first look at a cluster, in the DFT code, 9 runs (110 atoms): 281 to 1,684 s each on 16 vCPUs (AMD EPYC, Intel Xeon).", "r²SCAN+rVV10 points of a first look at a cluster (first steps chosen on PET-OMat-S v1.0.0, corrected to them), in the DFT code, 5 runs (110 atoms): 346 to 1,316 s each on 16 vCPUs (AMD EPYC, Intel Xeon).", "r²SCAN+rVV10 points of a first look at a cluster (first steps chosen on PET-MAD-S v1.6.0, corrected to them), in the DFT code, 6 runs (110 atoms): 334 to 2,080 s each on 16 vCPUs (AMD EPYC, Intel Xeon, Intel Xeon 6975P-C).", "r²SCAN+rVV10 points that relax a cluster (first steps chosen on PET-OMat-S v1.0.0, corrected to them), in the DFT code (110 atoms): 676 s on 16 vCPUs (Intel Xeon).", "r²SCAN+rVV10 points that relax a cluster, in the DFT code (110 atoms): 853 s on 16 vCPUs (Intel Xeon).", "r²SCAN+rVV10 points that relax a cluster (first steps chosen on PET-MAD-S v1.6.0, corrected to them), in the DFT code (110 atoms): 1,672 s on 16 vCPUs (AMD EPYC 9755).", "r²SCAN+rVV10 points that relax a cluster, with the search for lower states (first steps chosen on PET-OMat-S v1.0.0, corrected to them), in the DFT code, 2 runs (110 atoms): 1,686 to 5,676 s each on 32 vCPUs (AMD EPYC, AMD EPYC 9755).", "r²SCAN+rVV10 points that relax a cluster, with the search for lower states (first steps chosen on PET-MAD-S v1.6.0, corrected to them), in the DFT code (110 atoms): 8,549 s on 32 vCPUs (AMD EPYC 9755).", "RPBE points that relax a cluster, with the search for lower states (first steps chosen on PET-OMat-S v1.0.0, corrected to them), in the DFT code (110 atoms): 1,755 s on 32 vCPUs (Intel Xeon).", "PBEsol points that relax a cluster, with the search for lower states (first steps chosen on PET-OMat-S v1.0.0, corrected to them), in the DFT code (110 atoms): 2,757 s on 32 vCPUs (AMD EPYC).", "r²SCAN+rVV10 single points of a cluster lifted off its slab, with the search for lower states, in the DFT code, 2 runs (6 atoms): 1,384 to 1,578 s each on 8 vCPUs (AMD EPYC 9755, Intel Xeon).", "RPBE points that relax a cluster, with the search for lower states (first steps chosen on PET-MAD-S v1.6.0, corrected to them), in the DFT code (110 atoms): 1,412 s on 32 vCPUs (AMD EPYC 9755).", "PBEsol points that relax a cluster, with the search for lower states (first steps chosen on PET-MAD-S v1.6.0, corrected to them), in the DFT code (110 atoms): 554 s on 32 vCPUs (AMD EPYC)."]}